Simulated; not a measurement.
{"film": "amorphous In–Ga–Zn oxide (In:Ga:Zn = 1:1:2)", "defect": "an oxygen vacancy", "series": "Oxygen vacancies in amorphous In–Ga–Zn oxide (In:Ga:Zn = 1:1:2), from site to site", "method": "Plane-wave PAW DFT in our DFT code, at the one k-point (¼, ¼, ¼) and at the film's own fixed lattice. r²SCAN found the structures, with the middle of a smooth cutoff at 330 eV in the searches and then at 540 eV. HSE06, DD-PBE0 and HISS are single points at those structures, at 510 eV. DD-PBE0 has 1/ε∞ = 0.28 of exact exchange, by the film's calculated ε∞, and HISS is a double range-separated hybrid. An even number of electrons was relaxed without spin, and then tested for a lower magnetic state in r²SCAN, but in the hybrids only at saddles with a narrow gap. \"HSE06, relaxed\" is no single point, but has each structure converged again in HSE06. At each charge DFT relaxed starting structures about the site, and for a full shell that stayed there a learned potential proposed more. The lowest form at the site was taken, which needn't be the lowest in the cell. Where hops were searched, it then settled, step by step, into any lower minimum that it reaches with its electrons kept, either over less than 0.2 eV or, if that minimum is no hop away, by a way no higher than its lowest hop. Values are for the settled form unless they say otherwise. A vacancy lies at that O site of the perfect film which is left over when all O are matched to those by the least movement, so it can move while trapped electrons stay on some of the same metals. An ionised one often settles at another site, and its main level then includes that move. Annealing, which wasn't done, would let an ionised one find lower sites and the glass close up further about it, and so raise its levels. A hop moves an O or H by over 1.5 Å to another site, or changes what an H is bonded to. It keeps any trapped electrons at every minimum and saddle on its way, and in r²SCAN has a barrier back of at least 0.15 eV. Its barrier is r²SCAN's highest saddle over the start, with no zero-point energy or correction for images. Where it has several, those within 0.1 eV of that one were tested too, and some lower ones, as where its prefactor is large. Its rate adds the waiting time over any of them that lengthens the wait by a quarter or more in some method. An untested one may still be the slowest. A rate is along that one way, and counts no time in any minimum but the start. A hop's end may fall further. A single hop may be undone, so these aren't the activation energies of diffusion. Climbing-image nudged elastic bands (NEBs) ran towards the likeliest neighbouring minima. A saddle was sought at each hump, and any that converged was relaxed down both sides, until saddles, or NEBs with no hump, joined the two ends, or a few rounds had run. The lowest hops found are given, with each sort of end in turn. Rates are from harmonic transition-state theory with quantum modes and no thermal expansion, times Skodje and Truhlar's tunnelling factor for a parabolic barrier. A prefactor is one saddle's rate divided by exp(−barrier/kT), so it includes the zero-point energy, which the barrier leaves out. Every method's rate has r²SCAN's prefactor, in which any other mode within 15 cm⁻¹ of zero counts as 15. The modes are the whole cell's, at the lower cutoff. Structures and charges are r²SCAN's. In, Ga and Zn count as bonded to O within 2.65, 2.35 and 2.5 Å, and to H within 2.45, 2.2 and 2.25. A bond to O is broken or made if it passes that by 0.15 Å on both sides. Coordinates are in Å from the O, the vacant site, the H or the middle of two H.", "film's_making": "The film is modelled by 8 cubic, periodic and stoichiometric cells of 162 atoms, with no surface and no hydrogen of their own. A learned potential cooled each from a melt, at 30 K/ps from 1,900 to 700 K, at no pressure. Most compositions were cooled more slowly, but those like this one then tend to crystallise. r²SCAN relaxed the cells to zero pressure, though a cube keeps a shear stress of about 1 GPa, and aged them: it put a vacancy (neutral, and +2) or a proton at each O, or a hydride beside each metal atom, relaxed, undid that and relaxed again, and kept any form that was over 0.04 eV lower with no O–O or metal–metal bond. A wider search can still find lower ones. A sputtered or ALD film isn't made so, and its structure may differ.", "known_errors": "At 34 sites r²SCAN's search was repeated with twice the effort and another seed. Of their 50 lowest barriers, 37 stayed within 0.05 eV. The rest moved by a median of 24%, and three several-fold, mostly as the defect began in another form. At the full cutoff and with opposite finite differences, 12 hops' r²SCAN prefactors moved by 0.08 of a decade (root mean square; 20%), but the harmonic approximation itself wasn't tested. Converged again in cells eight times as large, in r²SCAN at the lower cutoff, 61 barriers moved by 0.10 eV (root mean square; 12% of their mean), and most where the defect rearranges the film widely. Nine more had saddles whose filled level lay over r²SCAN's conduction edge or within 0.3 eV of it, and at least four of those ionised. Even with their electrons kept at the defect, the nine fell by 25% on average (17% in HSE06 at those structures), and two by over 75%. At the same structures, 31 r²SCAN barriers differed in VASP by 0.05 eV (root mean square; 6%). Against the RPA at the same structures, 36 barriers of defects with H were on average 12% lower in r²SCAN, and 7 to 8% in HSE06 and DD-PBE0, while HISS's scattered by 12%. For 24 of bare vacancies, the root mean square difference was 5% in HSE06 and DD-PBE0, 10% in r²SCAN and 14% in HISS. ", "lab_check": "We found no measured barrier or rate that is known to be this defect's, so these values are unchecked. Models of films' anneals and transistors' drift that were built on like calculations have missed their tests against measurements.", "cell": {"atoms": "In18 Ga18 Zn36 O90", "side_Å": 12.91, "film's_density_g/cm³": 5.67}, "site": "cell 7, site 125 (InZn2), an O that was chosen at random, apart from its cell's others", "charges": [{"charge": "+2", "start": {"vacant_O_site_in_the_perfect_film": {"its_metals_(and_how_many_O_each_has)": "Zn at 1.94 Å (4 O), Zn at 1.94 Å (4 O), In at 2.09 Å (5 O)", "Bader_charge_e": -1.27, "electron's_potential_energy_over_the_mean_at_O_eV": 0.68}}, "search": "11 relaxations at neighbouring places, 19 NEBs and 22 saddles", "hops": [{"hop": "the vacancy moves", "saddles_on_the_way": 2, "film's_change": {"furthest_move": "O by 1.98 Å", "move_over_0.5_Å": "1 O and 2 In", "bonds_broken": "3 In–O", "bonds_made": "2 In–O and 2 Zn–O"}, "saddle": {"its_unstable_mode_moves_most": "O", "moving_O's_metals": "Zn at 1.87 Å (3 O), Zn at 1.89 Å (4 O)", "atoms_within_3.5_Å_of_the_moving_O_xyz": "O 0.00 0.00 0.00; Zn 1.64 0.87 0.17; Zn -0.56 -0.64 -1.69; In -2.41 1.25 -0.15; In 0.61 -1.97 1.79; O -2.46 -0.82 -0.93; O -1.52 -1.82 1.72; O 1.48 2.02 1.70; Zn -1.56 0.06 2.61; O 0.60 -0.29 3.11; O 3.14 0.16 -0.79; O -1.67 2.39 -1.67; Ga -2.51 -2.28 0.27; O -0.07 -2.48 -2.36", "imaginary_wavenumber_cm⁻¹": 121}, "end": {"metals_about_the_emptied_site": "In2Zn2"}, "end_over_the_start_eV": {"r²SCAN": 0.13, "HSE06": 0.1, "DD-PBE0": 0.1, "HISS": 0.11, "HSE06, relaxed": 0.09}, "barrier_eV": {"r²SCAN": 0.34, "HSE06": 0.37, "DD-PBE0": 0.39, "HISS": 0.47, "HSE06, relaxed": 0.36}, "barrier's_range_across_methods": {"eV": 0.13, "percent_of_their_mean": 33}, "zero-point_change_eV": -0.04, "rates": {"100 °C": {"prefactor_THz": 5.5, "log10_of_the_rate_per_second": {"r²SCAN": 8.1, "HSE06": 7.7, "DD-PBE0": 7.5, "HISS": 6.4, "HSE06, relaxed": 7.8}, "range_in_decades": 1.7}, "250 °C": {"prefactor_THz": 4.6, "log10_of_the_rate_per_second": {"r²SCAN": 9.4, "HSE06": 9.1, "DD-PBE0": 8.9, "HISS": 8.2, "HSE06, relaxed": 9.2}, "range_in_decades": 1.2}, "400 °C": {"prefactor_THz": 4.2, "log10_of_the_rate_per_second": {"r²SCAN": 10.1, "HSE06": 9.9, "DD-PBE0": 9.7, "HISS": 9.1, "HSE06, relaxed": 9.9}, "range_in_decades": 0.9}}}, {"hop": "the vacancy moves", "saddles_on_the_way": 4, "at_the_highest": "a rearrangement on the way", "film's_change": {"furthest_move": "O by 2.00 Å", "move_over_0.5_Å": "6 O, 2 In, 1 Ga and 2 Zn", "bonds_broken": "4 In–O, 1 Ga–O and 3 Zn–O", "bonds_made": "3 In–O, 1 Ga–O and 5 Zn–O"}, "saddle": {"its_unstable_mode_moves_most": "O", "moving_O's_metals": "Zn at 1.98 Å (3 O), In at 2.06 Å (5 O), Zn at 2.28 Å (5 O)", "atoms_within_3.5_Å_of_the_moving_O_xyz": "O 0.00 0.00 0.00; Zn 1.58 -0.55 1.07; In -1.90 -0.26 0.76; Zn 0.07 -2.18 -0.66; Ga -0.30 2.55 0.21; O -0.78 1.89 1.84; O 1.57 -2.43 0.74; O -1.83 -2.37 0.07; O -0.31 -1.78 -2.70; O 1.82 0.40 2.69; O 0.77 3.08 -1.10", "imaginary_wavenumber_cm⁻¹": 123}, "end": {"metals_about_the_emptied_site": "InGaZn2"}, "end_over_the_start_eV": {"r²SCAN": 0.32, "HSE06": 0.35, "DD-PBE0": 0.39, "HISS": 0.61, "HSE06, relaxed": 0.35}, "barrier_eV": {"r²SCAN": 0.84, "HSE06": 0.94, "DD-PBE0": 1.0, "HISS": 1.26, "HSE06, relaxed": 0.94}, "barrier's_range_across_methods": {"eV": 0.43, "percent_of_their_mean": 43}, "zero-point_change_eV": -0.11, "rates": {"100 °C": {"prefactor_THz": 370.0, "log10_of_the_rate_per_second": {"r²SCAN": 3.3, "HSE06": 1.9, "DD-PBE0": 1.0, "HISS": -2.5, "HSE06, relaxed": 1.9}, "range_in_decades": 5.8}, "250 °C": {"prefactor_THz": 230.0, "log10_of_the_rate_per_second": {"r²SCAN": 6.3, "HSE06": 5.3, "DD-PBE0": 4.7, "HISS": 2.2, "HSE06, relaxed": 5.3}, "range_in_decades": 4.1}, "400 °C": {"prefactor_THz": 190.0, "log10_of_the_rate_per_second": {"r²SCAN": 8.0, "HSE06": 7.2, "DD-PBE0": 6.8, "HISS": 4.8, "HSE06, relaxed": 7.3}, "range_in_decades": 3.2}}}, {"hop": "the vacancy moves", "saddles_on_the_way": 3, "film's_change": {"furthest_move": "O by 1.93 Å", "move_over_0.5_Å": "6 O, 2 In, 1 Ga and 2 Zn", "bonds_broken": "3 In–O, 1 Ga–O and 3 Zn–O", "bonds_made": "3 In–O, 1 Ga–O and 4 Zn–O"}, "saddle": {"its_unstable_mode_moves_most": "O", "moving_O's_metals": "Zn at 1.77 Å (3 O), Ga at 1.80 Å (4 O)", "atoms_within_3.5_Å_of_the_moving_O_xyz": "O 0.00 0.00 0.00; Zn 1.04 -1.36 -0.45; Ga -0.95 0.60 1.41; O -2.24 1.30 0.19; O -0.08 1.96 2.24; Ga -1.75 1.85 -1.60; O 0.16 -2.27 2.31; O -1.92 -0.39 2.66; O 0.47 -3.12 -0.99; O -2.37 0.29 -2.35; In -3.30 -0.65 -0.82", "imaginary_wavenumber_cm⁻¹": 74}, "end": {"metals_about_the_emptied_site": "Ga2Zn"}, "end_over_the_start_eV": {"r²SCAN": 0.75, "HSE06": 0.88, "DD-PBE0": 0.93, "HISS": 1.17, "HSE06, relaxed": 0.88}, "barrier_eV": {"r²SCAN": 1.07, "HSE06": 1.2, "DD-PBE0": 1.25, "HISS": 1.5, "HSE06, relaxed": 1.2}, "barrier's_range_across_methods": {"eV": 0.43, "percent_of_their_mean": 35}, "zero-point_change_eV": -0.09, "rates": {"100 °C": {"prefactor_THz": 170.0, "log10_of_the_rate_per_second": {"r²SCAN": -0.2, "HSE06": -2.0, "DD-PBE0": -2.7, "HISS": -6.1, "HSE06, relaxed": -2.0}, "range_in_decades": 5.9}, "250 °C": {"prefactor_THz": 110.0, "log10_of_the_rate_per_second": {"r²SCAN": 3.7, "HSE06": 2.5, "DD-PBE0": 2.0, "HISS": -0.5, "HSE06, relaxed": 2.5}, "range_in_decades": 4.2}, "400 °C": {"prefactor_THz": 91.0, "log10_of_the_rate_per_second": {"r²SCAN": 6.0, "HSE06": 5.0, "DD-PBE0": 4.6, "HISS": 2.7, "HSE06, relaxed": 5.0}, "range_in_decades": 3.3}}}]}, {"charge": "0", "start": {"vacant_O_site_in_the_perfect_film": {"its_metals_(and_how_many_O_each_has)": "Zn at 1.94 Å (4 O), Zn at 1.94 Å (4 O), In at 2.09 Å (5 O)", "Bader_charge_e": -1.27, "electron's_potential_energy_over_the_mean_at_O_eV": 0.68}, "trapped_electrons": {"in_a_bond_whose_level_is_mixed_with_r²SCAN's_highest_valence_state,_or_lies_under_it": "In with 4 O (and gains 0.37 e), Ga with 2 O (and gains 0.80 e)", "closest_of_those_metals": "In–Ga at 2.76 Å, against 3.13 in the perfect film"}}, "search": "12 relaxations at neighbouring places, 20 NEBs and 23 saddles", "ionising": "It can give electrons to the conduction band. In r²SCAN the lowest such way found has its top 1.15 eV over the start. That is only an upper bound, and has no rate, since the band lies well over its true edge at this k-point.", "hops": [{"hop": "the vacancy moves", "saddles_on_the_way": 3, "film's_change": {"furthest_move": "O by 2.09 Å", "move_over_0.5_Å": "4 O, 2 Zn, 1 Ga and 1 In", "bonds_broken": "1 In–O and 3 Zn–O", "bonds_made": "2 In–O, 1 Ga–O and 3 Zn–O"}, "saddle": {"its_unstable_mode_moves_most": "O", "moving_O's_metals": "Ga at 1.80 Å (2 O), Zn at 1.86 Å (4 O)", "atoms_within_3.5_Å_of_the_moving_O_xyz": "O 0.00 0.00 0.00; Ga -1.01 1.44 -0.42; Zn 0.84 -0.79 1.46; O -2.69 0.77 -0.22; Zn -1.07 -2.59 -0.04; O 0.36 -2.77 1.37; O 2.85 0.65 -1.35; O 0.70 -0.09 3.27; O -1.44 -2.19 -2.14; O 2.85 -1.50 1.18; O -1.90 1.47 2.49", "imaginary_wavenumber_cm⁻¹": 83}, "end": {"trapped_electrons": {"of_the_highest_filled_level": "Ga with 3 O has 21% (and gains 0.82 e), Zn with 3 O has 16% (and gains 0.37 e)", "closest_of_those_metals": "Ga–Zn at 2.53 Å, against 3.19 in the perfect film"}, "metals_about_the_emptied_site": "InGaZn"}, "end_over_the_start_eV": {"r²SCAN": 0.62, "HSE06": 0.82, "DD-PBE0": 0.85, "HISS": 1.0}, "barrier_eV": {"r²SCAN": 1.06, "HSE06": 1.12, "DD-PBE0": 1.12, "HISS": 1.11, "HSE06, relaxed": 1.12}, "barrier's_range_across_methods": {"eV": 0.06, "percent_of_their_mean": 5}, "zero-point_change_eV": 0.01, "other_saddles_that_slow_it": [{"over_r²SCAN's_highest_eV": {"r²SCAN": -0.04, "HSE06": 0.08, "DD-PBE0": 0.11, "HISS": 0.25}, "imaginary_wavenumber_cm⁻¹": 32, "zero-point_change_eV": -0.04, "prefactor_THz": {"100 °C": 40.0, "250 °C": 36.0, "400 °C": 35.0}}], "rates": {"100 °C": {"prefactor_THz": 7.4, "log10_of_the_rate_per_second": {"r²SCAN": -1.5, "HSE06": -2.7, "DD-PBE0": -3.0, "HISS": -4.7, "HSE06, relaxed": -2.8}, "range_in_decades": 3.2}, "250 °C": {"prefactor_THz": 8.5, "log10_of_the_rate_per_second": {"r²SCAN": 2.7, "HSE06": 1.8, "DD-PBE0": 1.6, "HISS": 0.5, "HSE06, relaxed": 1.7}, "range_in_decades": 2.2}, "400 °C": {"prefactor_THz": 9.0, "log10_of_the_rate_per_second": {"r²SCAN": 5.0, "HSE06": 4.3, "DD-PBE0": 4.2, "HISS": 3.4, "HSE06, relaxed": 4.2}, "range_in_decades": 1.6}}, "notes": ["At the end, relaxing in HSE06 led to another structure, with a move of 0.6 Å, so that has no value.", "Its rates count the other saddle given too, while the barrier and the prefactor beside them are those of r²SCAN's highest alone. A height over it is from single points at both saddles, as the search left them, with spin tested only at a narrow gap. Relaxed HSE06 takes HSE06's."]}], "notes": ["Its first way out only rearranged the O about it, while its electrons stayed on the same two metals. The search went on past such minima, and counted them as its own site."]}], "note_on_the_runs": "A run of rough relaxations has up to four, with the time of all and the steps of the longest.", "run_times": ["rough r²SCAN relaxations of a search, in our DFT code, 6 runs (161 atoms): 213 to 487 s each on 8 vCPUs (AMD EPYC).", "rough r²SCAN bands, with their saddles and descents, in our DFT code, 38 runs (161 atoms): 151 to 1,490 s each on 8 vCPUs (AMD EPYC, Intel Xeon).", "r²SCAN saddle search and single point, in our DFT code, 5 runs (161 atoms): 228 to 320 s each on 8 vCPUs (AMD EPYC).", "single points in HSE06, DD-PBE0, HISS, with the search for lower states, in our DFT code, 2 runs (161 atoms): 43 to 44 s each on one H100.", "HSE06 saddle search and single point, in our DFT code (161 atoms): 30 s on one H100.", "r²SCAN relaxation and single point, in our DFT code, 4 runs (161 atoms): 192 to 731 s each on 8 vCPUs (AMD EPYC, Intel Xeon).", "single points in HSE06, DD-PBE0, HISS, with the search for lower states, in our DFT code, 6 runs (161 atoms): 37 to 63 s each on one H200.", "HSE06 relaxation and single point, in our DFT code, 3 runs (161 atoms): 21 to 34 s each on one H200.", "the whole cell's rough r²SCAN force constants, by finite differences, in our DFT code, 5 runs (161 atoms): 161 to 182 s each on one H200.", "the whole cell's rough r²SCAN force constants, by finite differences, in our DFT code, 3 runs (161 atoms): 164 to 185 s each on one H100.", "HSE06 saddle search and single point, in our DFT code, 3 runs (161 atoms): 34 to 35 s each on one H200.", "rough r²SCAN bands, with their saddles and descents, in our DFT code (161 atoms): 39 s on one H100.", "HSE06 relaxation and single point, in our DFT code (161 atoms): 25 s on one H100.", "single points in r²SCAN, HSE06, DD-PBE0, HISS, with the search for lower states, in our DFT code, 4 runs (161 atoms): 46 to 58 s each on one H100."]}